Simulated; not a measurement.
{"material": "amorphous Si₈₂Al₁₈ oxynitride with 22% N", "family": "silicate, aluminate and oxynitride glasses", "design": {"Al": 18, "Mg": 0, "Sr": 0, "La": 0, "Y": 0, "Sc": 0, "Ta": 0, "Ti": 0, "nitrogen": 22}, "nominal_atomic_percent": {"Si": 30.14, "Al": 6.62, "O": 49.33, "N": 13.91}, "method": "One small cell of this glass, which a learned potential quenched from the melt. r²SCAN in the DFT code relaxed the atoms without spin, in a cell whose volume the potential had set, and HSE06 was run on the result. A gap lies between a cell's highest filled and lowest empty levels at Γ, so tail and defect states count. The formation energy is from the elements' crystals and O₂ and N₂ molecules, with no correction. The quench is many orders of magnitude faster than any real melt's, and the glass has no hydrogen or pores, so a deposited film may be denser or lighter. This composition may crystallise, unmix or lose nitrogen when it is really melted.", "check_against_measurements": "None of these values has been checked against measurements.", "atoms_in_the_cell": {"Al": 5, "N": 11, "O": 39, "Si": 24}, "shows_crystalline_order": false, "formation_energy_ev_per_atom": -2.473, "r2scan_gap_ev": 4.445, "hse06_gap_ev": 5.456, "relaxation": {"converged": true, "steps": 6, "energy_change_ev": -0.093, "largest_force_left_ev_per_angstrom": 0.022}, "structure_from_the_learned_potential": {"cubic_cell_side_angstrom": 10.171, "positions_angstrom": {"Al": [[1.103, 4.196, 1.104], [0.764, 4.046, 8.446], [7.951, 3.274, 9.198], [1.516, 2.895, 5.545], [0.03, 0.797, 3.027]], "N": [[1.845, 0.44, 9.128], [4.951, 0.017, 2.455], [3.18, 3.578, 5.797], [3.934, 0.99, 5.006], [3.822, 9.379, 0.454], [4.702, 2.128, 0.083], [6.018, 5.95, 4.075], [1.951, 5.405, 7.622], [5.203, 8.593, 4.919], [10.032, 4.401, 2.439], [3.282, 6.424, 5.104]], "O": [[4.668, 5.399, 7.259], [8.984, 1.983, 3.131], [0.294, 7.545, 1.315], [1.117, 7.573, 6.315], [1.294, 1.383, 4.39], [6.663, 0.318, 4.647], [5.088, 2.332, 7.239], [0.549, 5.31, 10.025], [2.646, 1.401, 1.499], [8.372, 6.715, 0.019], [6.159, 6.849, 8.838], [0.345, 7.478, 8.778], [9.257, 3.792, 8.26], [4.198, 7.523, 2.707], [4.585, 4.973, 9.933], [2.785, 4.129, 1.328], [6.174, 7.99, 1.03], [0.27, 0.731, 1.292], [4.525, 0.132, 8.363], [8.364, 7.217, 2.875], [5.074, 3.906, 2.234], [9.469, 0.507, 7.985], [6.588, 4.166, 8.677], [5.617, 3.214, 4.739], [8.725, 5.527, 4.712], [0.741, 4.3, 5.032], [7.716, 7.833, 5.291], [1.084, 2.86, 10.01], [8.288, 3.048, 0.713], [7.72, 9.092, 9.401], [0.713, 6.78, 3.805], [7.025, 1.43, 8.75], [1.059, 2.452, 7.258], [7.455, 4.043, 3.0], [7.162, 9.644, 6.996], [2.324, 8.941, 4.407], [2.833, 8.1, 8.302], [1.684, 0.103, 6.548], [9.988, 9.283, 3.401]], "Si": [[4.266, 3.79, 0.83], [6.748, 9.094, 5.544], [7.085, 7.664, 9.893], [7.917, 0.059, 8.274], [5.97, 4.257, 3.536], [1.601, 7.087, 7.808], [5.279, 1.573, 8.659], [4.115, 0.808, 1.153], [3.249, 5.161, 6.456], [7.629, 6.604, 4.224], [5.522, 5.343, 8.641], [3.224, 9.507, 9.034], [9.986, 6.767, 10.125], [4.799, 8.612, 1.642], [9.868, 7.831, 2.791], [1.426, 1.32, 0.383], [4.49, 2.539, 5.717], [1.909, 7.435, 4.931], [8.668, 3.286, 2.258], [10.096, 5.114, 3.972], [4.684, 7.079, 4.245], [2.359, 0.263, 5.075], [0.898, 0.869, 7.751], [5.113, 0.026, 4.155]]}}, "structure_relaxed_by_dft": {"cubic_cell_side_angstrom": 10.171, "positions_angstrom": {"Al": [[1.118, 4.208, 1.12], [0.767, 4.05, 8.462], [7.971, 3.32, 9.234], [1.498, 2.911, 5.553], [0.001, 0.806, 3.031]], "N": [[1.835, 0.443, 9.148], [4.959, 10.171, 2.449], [3.173, 3.567, 5.824], [3.936, 0.971, 5.017], [3.865, 9.373, 0.418], [4.682, 2.13, 0.062], [6.018, 5.951, 4.068], [1.96, 5.412, 7.63], [5.226, 8.578, 4.874], [10.048, 4.382, 2.462], [3.276, 6.427, 5.111]], "O": [[4.695, 5.385, 7.23], [8.963, 1.991, 3.192], [0.288, 7.58, 1.296], [1.1, 7.57, 6.312], [1.294, 1.378, 4.415], [6.655, 0.335, 4.661], [5.117, 2.345, 7.215], [0.559, 5.323, 10.047], [2.664, 1.366, 1.52], [8.371, 6.691, 0.004], [6.139, 6.837, 8.848], [0.346, 7.483, 8.782], [9.265, 3.813, 8.282], [4.189, 7.506, 2.684], [4.509, 4.969, 9.883], [2.795, 4.112, 1.381], [6.183, 7.957, 1.041], [0.259, 0.804, 1.306], [4.493, 0.161, 8.309], [8.382, 7.186, 2.858], [5.13, 3.942, 2.173], [9.458, 0.495, 8.004], [6.583, 4.166, 8.716], [5.579, 3.201, 4.686], [8.734, 5.533, 4.738], [0.75, 4.341, 5.06], [7.74, 7.85, 5.241], [1.112, 2.874, 10.019], [8.311, 3.055, 0.737], [7.706, 9.07, 9.398], [0.706, 6.797, 3.803], [7.012, 1.4, 8.753], [1.049, 2.438, 7.262], [7.478, 4.062, 3.038], [7.173, 9.612, 6.984], [2.313, 8.945, 4.414], [2.828, 8.116, 8.278], [1.676, 0.078, 6.571], [9.959, 9.286, 3.387]], "Si": [[4.26, 3.798, 0.81], [6.76, 9.094, 5.519], [7.08, 7.641, 9.892], [7.902, 0.043, 8.275], [5.975, 4.261, 3.51], [1.596, 7.092, 7.807], [5.28, 1.579, 8.635], [4.132, 0.795, 1.136], [3.254, 5.156, 6.473], [7.634, 6.592, 4.211], [5.506, 5.33, 8.642], [3.225, 9.518, 9.015], [9.984, 6.767, 10.128], [4.808, 8.602, 1.632], [9.861, 7.837, 2.774], [1.444, 1.339, 0.405], [4.486, 2.534, 5.706], [1.9, 7.435, 4.934], [8.673, 3.288, 2.284], [10.1, 5.118, 3.979], [4.677, 7.071, 4.226], [2.352, 0.259, 5.101], [0.888, 0.864, 7.767], [5.115, 0.015, 4.148]]}}, "run_times": ["a learned potential's quench at 7 K/ps in LAMMPS, 4 melts to a run, 4 runs (400 atoms): 2,938 to 5,329 s each on 4 vCPUs (AMD EPYC, Intel Xeon).", "a learned potential's quench of 6 small cells in LAMMPS (79 atoms): 406 s on 4 vCPUs (AMD EPYC).", "r²SCAN relaxation, 6 runs (79 to 84 atoms): 17 to 74 s each on 16 vCPUs (AMD EPYC, Intel Xeon).", "r²SCAN single point, 6 runs (79 to 84 atoms): 6 to 12 s each on 16 vCPUs (AMD EPYC, Intel Xeon).", "HSE06 single point, 6 runs (79 to 84 atoms): 13 to 37 s each on 16 vCPUs (AMD EPYC, Intel Xeon)."]}